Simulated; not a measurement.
{"film": "amorphous In–Ga–Zn oxide (In:Ga:Zn = 3:2:1)", "defect": "an oxygen vacancy", "series": "Oxygen vacancies in amorphous In–Ga–Zn oxide (In:Ga:Zn = 3:2:1), from site to site", "method": "Plane-wave PAW DFT in our DFT code, at the one k-point (¼, ¼, ¼) and at the film's own fixed lattice. r²SCAN found the structures, with the middle of a smooth cutoff at 330 eV in the searches and then at 540 eV. HSE06, DD-PBE0 and HISS are single points at those structures, at 510 eV. DD-PBE0 has 1/ε∞ = 0.267 of exact exchange, by the film's calculated ε∞, and HISS is a double range-separated hybrid. An even number of electrons was relaxed without spin, and then tested for a lower magnetic state in r²SCAN, but in the hybrids only at saddles with a narrow gap. \"HSE06, relaxed\" is no single point, but has each structure converged again in HSE06. At each charge DFT relaxed starting structures about the site, and for a full shell that stayed there a learned potential proposed more. The lowest form at the site was taken, which needn't be the lowest in the cell. Where hops were searched, it then settled, step by step, into any lower minimum that it reaches with its electrons kept, either over less than 0.2 eV or, if that minimum is no hop away, by a way no higher than its lowest hop. Values are for the settled form unless they say otherwise. A vacancy lies at that O site of the perfect film which is left over when all O are matched to those by the least movement, so it can move while trapped electrons stay on some of the same metals. An ionised one often settles at another site, and its main level then includes that move. Annealing, which wasn't done, would let an ionised one find lower sites and the glass close up further about it, and so raise its levels. A hop moves an O or H by over 1.5 Å to another site, or changes what an H is bonded to. It keeps any trapped electrons at every minimum and saddle on its way, and in r²SCAN has a barrier back of at least 0.15 eV. Its barrier is r²SCAN's highest saddle over the start, with no zero-point energy or correction for images. Where it has several, those within 0.1 eV of that one were tested too, and some lower ones, as where its prefactor is large. Its rate adds the waiting time over any of them that lengthens the wait by a quarter or more in some method. An untested one may still be the slowest. A rate is along that one way, and counts no time in any minimum but the start. A hop's end may fall further. A single hop may be undone, so these aren't the activation energies of diffusion. Climbing-image nudged elastic bands (NEBs) ran towards the likeliest neighbouring minima. A saddle was sought at each hump, and any that converged was relaxed down both sides, until saddles, or NEBs with no hump, joined the two ends, or a few rounds had run. The lowest hops found are given, with each sort of end in turn. Rates are from harmonic transition-state theory with quantum modes and no thermal expansion, times Skodje and Truhlar's tunnelling factor for a parabolic barrier. A prefactor is one saddle's rate divided by exp(−barrier/kT), so it includes the zero-point energy, which the barrier leaves out. Every method's rate has r²SCAN's prefactor, in which any other mode within 15 cm⁻¹ of zero counts as 15. The modes are the whole cell's, at the lower cutoff. Structures and charges are r²SCAN's. In, Ga and Zn count as bonded to O within 2.65, 2.35 and 2.5 Å, and to H within 2.45, 2.2 and 2.25. A bond to O is broken or made if it passes that by 0.15 Å on both sides. Coordinates are in Å from the O, the vacant site, the H or the middle of two H.", "film's_making": "The film is modelled by 8 cubic, periodic and stoichiometric cells of 174 atoms, with no surface and no hydrogen of their own. A learned potential cooled each from a melt, at 10 K/ps from 1,900 to 700 K, at no pressure. r²SCAN relaxed the cells to zero pressure, though a cube keeps a shear stress of about 1 GPa, and aged them: it put a vacancy (neutral, and +2) or a proton at each O, or a hydride beside each metal atom, relaxed, undid that and relaxed again, and kept any form that was over 0.04 eV lower with no O–O or metal–metal bond. A wider search can still find lower ones. A sputtered or ALD film isn't made so, and its structure may differ.", "known_errors": "At 34 sites r²SCAN's search was repeated with twice the effort and another seed. Of their 50 lowest barriers, 37 stayed within 0.05 eV. The rest moved by a median of 24%, and three several-fold, mostly as the defect began in another form. At the full cutoff and with opposite finite differences, 12 hops' r²SCAN prefactors moved by 0.08 of a decade (root mean square; 20%), but the harmonic approximation itself wasn't tested. Converged again in cells eight times as large, in r²SCAN at the lower cutoff, 61 barriers moved by 0.10 eV (root mean square; 12% of their mean), and most where the defect rearranges the film widely. Nine more had saddles whose filled level lay over r²SCAN's conduction edge or within 0.3 eV of it, and at least four of those ionised. Even with their electrons kept at the defect, the nine fell by 25% on average (17% in HSE06 at those structures), and two by over 75%. At the same structures, 31 r²SCAN barriers differed in VASP by 0.05 eV (root mean square; 6%). Against the RPA at the same structures, 36 barriers of defects with H were on average 12% lower in r²SCAN, and 7 to 8% in HSE06 and DD-PBE0, while HISS's scattered by 12%. For 24 of bare vacancies, the root mean square difference was 5% in HSE06 and DD-PBE0, 10% in r²SCAN and 14% in HISS. ", "lab_check": "We found no measured barrier or rate that is known to be this defect's, so these values are unchecked. Models of films' anneals and transistors' drift that were built on like calculations have missed their tests against measurements.", "cell": {"atoms": "In36 Ga24 Zn12 O102", "side_Å": 13.08, "film's_density_g/cm³": 6.15}, "site": "cell 2, site 109 (In3Ga), an O that was chosen at random, apart from its cell's others", "charges": [{"charge": "+2", "start": {"vacant_O_site_in_the_perfect_film": {"its_metals_(and_how_many_O_each_has)": "Ga at 2.00 Å (6 O), In at 2.15 Å (6 O), In at 2.17 Å (5 O), In at 2.23 Å (6 O)", "Bader_charge_e": -1.3, "electron's_potential_energy_over_the_mean_at_O_eV": 0.14}}, "search": "13 relaxations at neighbouring places, 26 NEBs and 28 saddles", "hops": [{"hop": "the vacancy moves", "saddles_on_the_way": 3, "at_the_highest": "a rearrangement on the way", "film's_change": {"furthest_move": "O by 1.80 Å", "move_over_0.5_Å": "12 O, 2 Zn, 3 Ga and 3 In", "bonds_broken": "4 In–O, 4 Ga–O and 3 Zn–O", "bonds_made": "5 In–O, 3 Ga–O and 3 Zn–O"}, "saddle": {"its_unstable_mode_moves_most": "Ga", "moving_O's_metals": "Ga at 1.87 Å (4 O), In at 2.07 Å (5 O), Zn at 2.12 Å (4 O)", "atoms_within_3.5_Å_of_the_moving_O_xyz": "O 0.00 0.00 0.00; Ga -0.46 -0.36 1.77; In 0.92 1.81 -0.45; Zn 1.39 -1.60 -0.03; Ga -1.19 0.31 -2.34; O 0.44 1.09 -2.53; O -0.15 -2.90 -0.13; O 0.96 -1.12 2.58; O -1.81 -1.58 1.82; O -2.66 1.45 0.44; O 2.09 2.11 1.23; O 1.69 -1.84 -2.08; O -0.54 3.29 -0.36; O -1.41 0.80 2.98; O 3.13 -1.16 0.66; O -1.51 -1.43 -2.71; Ga -1.91 -2.82 0.41", "imaginary_wavenumber_cm⁻¹": 105}, "end": {"metals_about_the_emptied_site": "In2GaZn"}, "end_over_the_start_eV": {"r²SCAN": -0.69, "HSE06": -1.0, "DD-PBE0": -1.05, "HISS": -1.45, "HSE06, relaxed": -1.01}, "barrier_eV": {"r²SCAN": 0.41, "HSE06": 0.33, "DD-PBE0": 0.31, "HISS": 0.18, "HSE06, relaxed": 0.31}, "barrier's_range_across_methods": {"eV": 0.23, "percent_of_their_mean": 75}, "repeats": [{"method": "r²SCAN in VASP 6.6.1, with its usual PAW potentials (In_d, Ga_d, Zn, O and H), at 600 eV and at the same k-point and structures. Where a filled level lies within 0.5 eV of the conduction edge, the lower of a singlet and a triplet is taken. A charged cell's PBEsol start warns of BRMIX, as it begins from neutral atoms.", "barrier_eV": 0.48}], "zero-point_change_eV": 0.02, "rates": {"100 °C": {"prefactor_THz": 8.3, "log10_of_the_rate_per_second": {"r²SCAN": 7.4, "HSE06": 8.5, "DD-PBE0": 8.7, "HISS": 10.5, "HSE06, relaxed": 8.7}, "range_in_decades": 3.1}, "250 °C": {"prefactor_THz": 10.0, "log10_of_the_rate_per_second": {"r²SCAN": 9.1, "HSE06": 9.8, "DD-PBE0": 10.0, "HISS": 11.3, "HSE06, relaxed": 10.0}, "range_in_decades": 2.2}, "400 °C": {"prefactor_THz": 11.0, "log10_of_the_rate_per_second": {"r²SCAN": 10.0, "HSE06": 10.6, "DD-PBE0": 10.7, "HISS": 11.7, "HSE06, relaxed": 10.7}, "range_in_decades": 1.7}}}, {"hop": "the vacancy moves", "saddles_on_the_way": 3, "film's_change": {"furthest_move": "O by 2.40 Å", "move_over_0.5_Å": "18 O, 1 Zn, 3 Ga and 3 In", "bonds_broken": "4 In–O, 5 Ga–O and 4 Zn–O", "bonds_made": "6 In–O, 4 Ga–O and 3 Zn–O"}, "saddle": {"its_unstable_mode_moves_most": "O", "moving_O's_metals": "Ga at 1.81 Å (4 O), In at 2.04 Å (5 O)", "atoms_within_3.5_Å_of_the_moving_O_xyz": "O 0.00 0.00 0.00; Ga 1.31 0.38 1.19; In -0.79 -1.83 -0.43; O -0.68 1.85 1.72; Ga 0.01 0.36 -2.63; O -2.59 -0.59 0.12; In -1.90 0.20 2.11; O -1.28 -1.08 -2.33; O 2.37 -1.17 1.30; O 1.49 1.30 -2.23; O 2.30 1.88 0.65; O 1.00 -2.74 -1.07; In -1.36 3.07 0.28; In -2.89 0.56 -1.70; O 1.33 0.66 3.09", "imaginary_wavenumber_cm⁻¹": 147}, "end": {"metals_about_the_emptied_site": "InGa2"}, "end_over_the_start_eV": {"r²SCAN": -0.29, "HSE06": -0.48, "DD-PBE0": -0.5, "HISS": -0.66, "HSE06, relaxed": -0.49}, "barrier_eV": {"r²SCAN": 0.81, "HSE06": 0.58, "DD-PBE0": 0.55, "HISS": 0.35, "HSE06, relaxed": 0.56}, "barrier's_range_across_methods": {"eV": 0.46, "percent_of_their_mean": 80}, "zero-point_change_eV": 0.06, "rates": {"100 °C": {"prefactor_THz": 5.1, "log10_of_the_rate_per_second": {"r²SCAN": 1.8, "HSE06": 4.9, "DD-PBE0": 5.3, "HISS": 8.0, "HSE06, relaxed": 5.1}, "range_in_decades": 6.2}, "250 °C": {"prefactor_THz": 7.4, "log10_of_the_rate_per_second": {"r²SCAN": 5.1, "HSE06": 7.3, "DD-PBE0": 7.6, "HISS": 9.5, "HSE06, relaxed": 7.4}, "range_in_decades": 4.4}, "400 °C": {"prefactor_THz": 8.6, "log10_of_the_rate_per_second": {"r²SCAN": 6.9, "HSE06": 8.6, "DD-PBE0": 8.8, "HISS": 10.3, "HSE06, relaxed": 8.7}, "range_in_decades": 3.4}}}, {"hop": "the vacancy moves", "saddles_on_the_way": 5, "at_the_highest": "a rearrangement on the way", "film's_change": {"furthest_move": "O by 2.17 Å", "move_over_0.5_Å": "17 O, 3 Ga, 5 In and 3 Zn", "bonds_broken": "11 In–O, 4 Ga–O and 4 Zn–O", "bonds_made": "10 In–O, 5 Ga–O and 6 Zn–O"}, "saddle": {"its_unstable_mode_moves_most": "In", "moving_O's_metals": "Zn at 2.00 Å (4 O), In at 2.16 Å (4 O), In at 2.31 Å (6 O), In at 2.55 Å (5 O)", "atoms_within_3.5_Å_of_the_moving_O_xyz": "O 0.00 0.00 0.00; Zn -0.93 -1.64 -0.66; In 2.06 0.12 -0.66; In 0.06 -0.30 2.29; In -1.51 1.93 -0.72; O -1.98 -0.65 1.94; O -1.23 -1.05 -2.67; O 1.38 2.86 -0.31; O 2.29 -1.81 -1.48; O -3.21 0.78 -0.67; O 0.59 1.60 2.92; Ga -3.29 -0.50 0.71; O 2.13 1.31 -2.35; O -1.35 2.98 1.03; O 3.20 0.95 0.92", "imaginary_wavenumber_cm⁻¹": 68}, "end": {"metals_about_the_emptied_site": "In2Zn"}, "end_over_the_start_eV": {"r²SCAN": 0.19, "HSE06": -0.09, "DD-PBE0": -0.12, "HISS": -0.3, "HSE06, relaxed": -0.11}, "barrier_eV": {"r²SCAN": 0.84, "HSE06": 0.69, "DD-PBE0": 0.68, "HISS": 0.6, "HSE06, relaxed": 0.66}, "barrier's_range_across_methods": {"eV": 0.23, "percent_of_their_mean": 34}, "zero-point_change_eV": 0.01, "other_saddles_that_slow_it": [{"over_r²SCAN's_highest_eV": {"r²SCAN": -0.05, "HSE06": -0.06, "DD-PBE0": -0.06, "HISS": -0.03}, "imaginary_wavenumber_cm⁻¹": 63, "zero-point_change_eV": 0.01, "prefactor_THz": {"100 °C": 23.0, "250 °C": 26.0, "400 °C": 28.0}}], "rates": {"100 °C": {"prefactor_THz": 60.0, "log10_of_the_rate_per_second": {"r²SCAN": 2.3, "HSE06": 4.4, "DD-PBE0": 4.5, "HISS": 5.4, "HSE06, relaxed": 4.8}, "range_in_decades": 3.1}, "250 °C": {"prefactor_THz": 72.0, "log10_of_the_rate_per_second": {"r²SCAN": 5.5, "HSE06": 7.0, "DD-PBE0": 7.1, "HISS": 7.7, "HSE06, relaxed": 7.3}, "range_in_decades": 2.2}, "400 °C": {"prefactor_THz": 78.0, "log10_of_the_rate_per_second": {"r²SCAN": 7.3, "HSE06": 8.5, "DD-PBE0": 8.5, "HISS": 9.0, "HSE06, relaxed": 8.7}, "range_in_decades": 1.7}}, "notes": ["Its rates count the other saddle given too, while the barrier and the prefactor beside them are those of r²SCAN's highest alone. A height over it is from single points at both saddles, as the search left them, with spin tested only at a narrow gap. Relaxed HSE06 takes HSE06's."]}]}, {"charge": "0", "start": {"vacant_O_site_in_the_perfect_film": {"its_metals_(and_how_many_O_each_has)": "Ga at 2.00 Å (6 O), In at 2.15 Å (6 O), In at 2.17 Å (5 O), In at 2.23 Å (6 O)", "Bader_charge_e": -1.3, "electron's_potential_energy_over_the_mean_at_O_eV": 0.14}, "trapped_electrons": {"of_the_highest_filled_level": "In with 3 O has 26% (and gains 0.86 e), In with 5 O has 5% (and gains 0.13 e)", "closest_of_those_metals": "In–In at 3.14 Å, against 3.29 in the perfect film"}}, "search": "14 relaxations at neighbouring places, 13 NEBs and 13 saddles", "ionising": "It can give electrons to the conduction band. In r²SCAN the lowest such way found has its top 0.20 eV over the start. That is only an upper bound, and has no rate, since the band lies well over its true edge at this k-point.", "hops": "None with a converged saddle and its electrons trapped all the way was found within about 3.5 eV, which doesn't show that there is none."}], "note_on_the_runs": "A run of rough relaxations has up to four, with the time of all and the steps of the longest.", "run_times": ["rough r²SCAN relaxations of a search, in our DFT code, 8 runs (173 atoms): 62 to 725 s each on 8 vCPUs (AMD EPYC).", "rough r²SCAN bands, with their saddles and descents, in our DFT code, 39 runs (173 atoms): 113 to 1,445 s each on 8 vCPUs (AMD EPYC, Intel Xeon).", "r²SCAN saddle search and single point, in our DFT code, 4 runs (173 atoms): 198 to 558 s each on 8 vCPUs (AMD EPYC).", "single points in HSE06, DD-PBE0, HISS, with the search for lower states, in our DFT code, 6 runs (173 atoms): 37 to 41 s each on one H200.", "HSE06 saddle search and single point, in our DFT code, 3 runs (173 atoms): 30 to 42 s each on one H200.", "r²SCAN relaxation and single point, in our DFT code, 3 runs (173 atoms): 237 to 265 s each on 8 vCPUs (AMD EPYC).", "HSE06 relaxation and single point, in our DFT code, 3 runs (173 atoms): 21 to 26 s each on one H200.", "the whole cell's rough r²SCAN force constants, by finite differences, in our DFT code, 4 runs (173 atoms): 173 to 191 s each on one H200.", "the whole cell's rough r²SCAN force constants, by finite differences, in our DFT code, 4 runs (173 atoms): 199 to 259 s each on one H100.", "single points in r²SCAN, HSE06, DD-PBE0, HISS, with the search for lower states, in our DFT code, 6 runs (173 atoms): 42 to 76 s each on one H100."]}